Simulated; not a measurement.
{"material": "P4₁2₁2 MgAs₄(101) on I4₁/amd TaBO₄(110)", "family": "junctions of semiconductors and insulators", "design": {"substrate": "TaBO4", "film": "MgAs4", "fit": 1}, "method": "One abrupt interface between two stoichiometric slabs in vacuum, at 0 K, with the film strained to the substrate. Indices are on the axes of each space group's standard setting. Each crystal was relaxed beforehand in r²SCAN+rVV10 in VASP. The learned potential PET-MAD ranked its faces and endings, and with D3 chose the arrangement, and but for magnetic metals and some other magnets set the film's thinning and inner displacements and each slab's far face, which DFT holds as they are. r²SCAN+rVV10 in our DFT code (PAW, 480 eV, dipole correction) relaxed up to 6 Å on each side of the interface, and the same atoms of each slab alone, for up to three pairs of endings. The values are those of the pair with the highest work of separation less the cost of its two cuts, which is the potential's less what the bare slabs gain in DFT. Band edges are those of the unstrained bulk crystals in HSE06, plus any spin–orbit shift from r²SCAN in VASP, lined up by the atoms' potentials in each slab's middle, and followed to the interface along any field there.", "check_against_measurements": {"summary": "The valence offsets were compared with published measurements on 103 pairs, whatever face was measured, and the conduction offsets on 40, many of them derived from measured gaps. They were 0.91 and 0.93 eV off (root mean square). Half of the valence offsets were within 0.38 eV, but 19 missed by over 1 eV, and the worst by 3.9 eV. Sorted afterwards, those with a face that is said to be made neutral by a partly filled plane, or with a warning of a field, did no better than predicting no change, and those with a gap of over 6 eV were about 1.2 eV off. The work and the dipole are unchecked. About a fifth of the library was added after this comparison: most of its magnets, ordered alloys and semimetals, every crystal of over 24 atoms, and those with Pr, Nd or a noble gas.", "properties": {"valence offset": {"bar": "missed, with a mean error in a change of 0.92 eV, against a bar of 0.35 and 1.76 for predicting no change", "least_change_taken_as_resolved": "0.95 eV"}, "conduction offset": {"bar": "missed, with a mean error in a change of 0.70 eV, against a bar of 0.35 and 1.42 for predicting no change", "least_change_taken_as_resolved": "0.95 eV"}}}, "warnings": ["Nothing tests how far the two crystals would react in time, or whether this interface could be grown. Other faces, endings or oxygen contents can give very different values."], "caution": "Some of these results are doubtful; see the notes after them.", "substrate": {"formula": "TaBO4", "space_group": "I4_1/amd", "lattice_lengths_A": [6.203, 6.203, 5.486], "face": "(110)", "cells_in_the_ending": 1, "outer_planes_before_relaxing": "O₂, TaB at 0.8 Å, O₂ at 1.6 Å, O₂ at 2.2 Å", "on_the_relaxed_bare_face": "each element's outermost atom lies at a depth of 0.0 Å for O, 0.7 Å for B and 1.0 Å for Ta", "hse06_gap_eV": 5.29, "r2scan_rvv10_gap_without_spin_orbit_coupling_eV": 4.11, "spin_orbit_coupling_included": true, "bare_ionisation_energy_eV": 9.43, "bare_electron_affinity_eV": 4.13}, "film": {"formula": "MgAs4", "space_group": "P4_12_12", "lattice_lengths_A": [5.401, 5.401, 15.846], "face": "(101)", "cells_in_the_ending": 1, "outer_planes_before_relaxing": "Mg, As₂ at 1.0 Å, MgAs₂ at 1.4 Å, As₂ at 2.3 Å", "on_the_relaxed_bare_face": "each element's outermost atom lies at a depth of 0.0 Å for As and 0.3 Å for Mg", "note": "The lattice lengths are the unstrained crystal's, and the bare levels the strained film's.", "hse06_gap_eV": 1.4, "r2scan_rvv10_gap_without_spin_orbit_coupling_eV": 1.08, "spin_orbit_coupling_included": true, "bare_ionisation_energy_eV": 5.18, "bare_electron_affinity_eV": 3.78}, "fit": "1 cell of MgAs₄(101) on 4 of TaBO₄(110), with [010] along [001], in 96.3 Å² and 292 atoms; the film is strained by +4.8% and +1.6% in the plane and −2.0% along its normal", "values": {"valence_offset_eV": 3.68, "conduction_offset_eV": -0.21, "work_of_separation_J_per_m2": 0.6, "shortest_distance_across_A": 1.91, "interface_dipole_eV": -0.56, "alignment": "straddling (type I), with the lower conduction edge in MgAs₄ and the higher valence edge in MgAs₄"}, "standard_errors": {"work_of_separation_J_per_m2": 0.04, "valence_offset_eV": 0.06, "conduction_offset_eV": 0.06, "interface_dipole_eV": 0.04, "shortest_distance_across_A": 0.01}, "definitions": {"valence_offset_eV": "The film's valence edge less the substrate's.", "conduction_offset_eV": "The film's conduction edge less the substrate's.", "work_of_separation_J_per_m2": "The energy to part the interface into two relaxed slabs, with the film still strained.", "shortest_distance_across_A": "The shortest distance between an atom of the substrate and one of the film.", "interface_dipole_eV": "How far joining raises the film's levels against the substrate's, from where a common vacuum level puts them.", "standard_errors": "Rough allowances for tied endings, a field in a slab, charge in r²SCAN's bands or a semimetal's gap on the k-mesh. They aren't statistical, and leave out the method's own error."}, "search": ["the learned potential PET-MAD, with D3's dispersion, relaxed 48 placings of 3 pairs of endings, and has a work of separation of 0.63 J/m² for this one", "TaBO₄ ends, before relaxing and in one cell of its face, in O₂, TaB at 0.8 Å, O₂ at 1.6 Å, O₂ at 2.2 Å", "MgAs₄ ends, before relaxing and in one cell of its face, in Mg, As₂ at 1.0 Å, MgAs₂ at 1.4 Å, As₂ at 2.3 Å", "MgAs₄ is chiral, and the search may have laid it in either hand"], "other_endings": ["in the same DFT with MgAs₄ ending in As, Mg at 0.9 Å, MgAs at 1.3 Å, As₂ at 1.7 Å (the cut goes through a plane of MgAs₂, and leaves it partly filled, with As), which ranks 0.06 J/m² behind: valence offset +3.81 eV, conduction offset −0.08 eV, dipole −0.65 eV and work of separation 0.53 J/m², with a bare ionisation energy of 4.97 eV for MgAs₄ and As–O nearest across (its joined cell's furthest atom, of Mg, moved 0.85 Å; less sure, for next to no gap in the joined cell and a rearranged bare slab)", "in the same DFT with MgAs₄ ending in Mg, As at 0.4 Å, Mg at 1.3 Å, As at 1.6 Å (the cut goes through a plane of MgAs₂, and leaves it partly filled, with As), which ranks 0.09 J/m² behind: valence offset +4.08 eV, conduction offset +0.18 eV, dipole −0.08 eV and work of separation 0.48 J/m², with a bare ionisation energy of 5.27 eV for MgAs₄ and Mg–O nearest across (its joined cell's furthest atom, of As, moved 1.29 Å; less sure, for a field in a slab, next to no gap in the joined cell, states deep in a bare slab's gap, a rearranged joined cell and a rearranged bare slab)", "another pair of endings ties with the first, in this ranking or in the potential's alone, so its values could have come first"], "bonding": "shortest distance across 1.91 Å (Mg–O, the film's atom first); contacts within 1.17 times their covalent radii and 0.7 Å of both atoms' shortest: Mg–O 3.1 per nm² at 1.91–2.06 Å, As–Ta 2.1 per nm² at 2.71–3.28 Å", "structure": {"cell_A": [[2.909, 4.652, 0.0], [-14.875, 9.303, 0.0], [0.0, 0.0, 56.0]], "symbols": "O O Ta B O O O O Ta B O O O O Ta B O O O O Ta B O O O O Ta B O O O O Ta B O O O O Ta B O O O O Ta B O O O O Ta B O O O O Ta B O O O O Ta B O O O O Ta B O O O O Ta B O O O O Ta B O O O O Ta B O O O O Ta B O O O O Ta B O O O O Ta B O O O O Ta B O O O O Ta B O O O O Ta B O O O O Ta B O O O O Ta B O O O O Ta B O O O O Ta B O O O O Ta B O O O O Ta B O O O O Ta B O O O O Ta B O O O O Ta B O O O O Ta B O O O O Ta B O O Mg As As Mg As As As As As As As As As As As As Mg As As Mg Mg As As Mg As As As As As As As As As As As As Mg As As Mg Mg As As Mg As As As As As As As As As As As As Mg As As Mg Mg As As Mg As As As As As As As As As As As As Mg As As Mg Mg As As Mg As As As As As As As As As As As As Mg As As Mg", "substrate_atoms": 192, "positions_from_the_learned_potential_A": [[-3.54, 5.69, 6.61], [-8.41, 8.25, 6.6], [-4.85, 4.65, 7.59], [-8.57, 6.98, 7.34], [-4.64, 6.7, 8.22], [-7.34, 7.26, 8.24], [-6.25, 5.03, 8.93], [-5.72, 8.93, 8.94], [-5.98, 6.98, 9.69], [-7.44, 4.65, 9.72], [-7.59, 5.88, 10.5], [-4.38, 8.08, 10.49], [-6.96, 8.08, 11.1], [-5.0, 5.88, 11.1], [-8.57, 6.98, 11.89], [-4.85, 4.65, 11.89], [-8.29, 8.9, 12.67], [-3.68, 5.05, 12.67], [-4.81, 7.38, 13.3], [-7.16, 6.58, 13.3], [-7.44, 4.65, 14.08], [-5.98, 6.98, 14.08], [-6.14, 8.21, 14.87], [-5.83, 5.75, 14.87], [-3.24, 5.75, 15.49], [-8.73, 8.21, 15.49], [-4.85, 4.65, 16.28], [-8.57, 6.98, 16.28], [-4.57, 6.58, 17.06], [-7.39, 7.38, 17.06], [-6.26, 5.05, 17.68], [-5.7, 8.9, 17.68], [-5.98, 6.98, 18.47], [-7.44, 4.65, 18.47], [-7.59, 5.86, 19.28], [-4.37, 8.08, 19.25], [-6.96, 8.06, 19.91], [-5.0, 5.89, 19.88], [-8.57, 6.95, 20.67], [-4.89, 4.67, 20.66], [-8.35, 8.92, 21.41], [-3.67, 5.08, 21.48], [-4.79, 7.32, 22.07], [-7.25, 6.62, 22.18], [-4.66, 9.26, 22.86], [-5.97, 6.88, 22.93], [-5.95, 8.06, 23.77], [-5.85, 5.57, 23.56], [-8.72, 5.69, 6.61], [-10.67, 12.91, 6.6], [-7.12, 9.3, 7.59], [-10.83, 11.63, 7.34], [-9.81, 6.7, 8.22], [-9.6, 11.91, 8.24], [-8.51, 9.68, 8.93], [-10.9, 8.93, 8.94], [-11.16, 6.98, 9.69], [-9.7, 9.3, 9.72], [-9.85, 10.53, 10.5], [-9.55, 8.08, 10.49], [-12.14, 8.08, 11.1], [-7.27, 10.53, 11.1], [-10.83, 11.63, 11.89], [-7.12, 9.3, 11.89], [-13.46, 8.9, 12.67], [-5.94, 9.7, 12.67], [-9.98, 7.38, 13.3], [-9.42, 11.23, 13.3], [-9.7, 9.3, 14.08], [-8.25, 11.63, 14.08], [-11.31, 8.21, 14.87], [-8.09, 10.4, 14.87], [-8.41, 5.75, 15.49], [-10.99, 12.86, 15.49], [-7.12, 9.3, 16.28], [-10.83, 11.63, 16.28], [-9.75, 6.58, 17.06], [-9.66, 12.03, 17.06], [-8.53, 9.7, 17.68], [-10.88, 8.9, 17.68], [-8.25, 11.63, 18.47], [-9.7, 9.3, 18.47], [-9.85, 10.52, 19.29], [-9.55, 8.06, 19.26], [-12.12, 8.07, 19.91], [-7.26, 10.51, 19.87], [-10.84, 11.63, 20.67], [-7.14, 9.29, 20.64], [-13.49, 8.92, 21.44], [-6.0, 9.67, 21.49], [-9.97, 7.28, 22.1], [-9.48, 11.34, 22.21], [-9.69, 9.3, 22.77], [-8.19, 11.55, 23.0], [-10.89, 8.09, 23.91], [-8.29, 10.25, 23.7], [-10.98, 10.35, 6.61], [-0.97, 3.6, 6.6], [-12.29, 9.3, 7.59], [-1.13, 2.32, 7.34], [-12.08, 11.35, 8.22], [0.1, 2.61, 8.24], [-13.69, 9.68, 8.93], [1.72, 4.28, 8.94], [1.46, 2.33, 9.69], [-0.0, 0.0, 9.72], [-0.15, 1.22, 10.5], [-11.81, 12.73, 10.49], [0.47, 3.43, 11.1], [-12.44, 10.53, 11.1], [-1.13, 2.33, 11.89], [-12.29, 9.3, 11.89], [-0.85, 4.25, 12.67], [-11.11, 9.7, 12.67], [-12.25, 12.03, 13.3], [0.28, 1.93, 13.3], [0.0, 0.0, 14.08], [1.45, 2.33, 14.08], [1.3, 3.56, 14.87], [-13.26, 10.4, 14.87], [-10.68, 10.4, 15.49], [-1.29, 3.56, 15.49], [-12.29, 9.3, 16.28], [-1.13, 2.33, 16.28], [-12.01, 11.23, 17.06], [0.04, 2.72, 17.06], [-13.7, 9.7, 17.68], [1.73, 4.25, 17.68], [1.45, 2.33, 18.47], [0.0, 0.0, 18.47], [-0.15, 1.22, 19.28], [-11.81, 12.73, 19.27], [0.49, 3.43, 19.89], [-12.43, 10.52, 19.89], [-1.13, 2.33, 20.66], [-12.3, 9.3, 20.65], [-0.86, 4.3, 21.41], [-11.13, 9.68, 21.51], [-12.21, 11.93, 22.13], [0.2, 2.05, 22.15], [2.89, 4.65, 22.77], [1.44, 2.33, 23.01], [1.58, 3.61, 23.75], [-13.55, 10.34, 23.74], [-1.28, 1.04, 6.61], [-3.23, 8.25, 6.6], [0.32, 4.65, 7.59], [-3.4, 6.98, 7.34], [-2.37, 2.05, 8.22], [-2.17, 7.26, 8.24], [-1.08, 5.03, 8.93], [-3.46, 4.28, 8.94], [-3.72, 2.33, 9.69], [-2.27, 4.65, 9.72], [-2.41, 5.88, 10.5], [-2.11, 3.43, 10.49], [-4.7, 3.43, 11.1], [0.17, 5.88, 11.1], [-3.4, 6.98, 11.89], [0.32, 4.65, 11.89], [-6.03, 4.25, 12.67], [1.5, 5.05, 12.67], [-2.54, 2.72, 13.3], [-1.98, 6.58, 13.3], [-2.26, 4.65, 14.08], [-0.81, 6.98, 14.08], [-3.88, 3.56, 14.87], [-0.65, 5.75, 14.87], [-0.98, 1.09, 15.49], [-3.55, 8.21, 15.49], [0.32, 4.65, 16.28], [-3.4, 6.98, 16.28], [-2.31, 1.93, 17.06], [-2.22, 7.38, 17.06], [-1.09, 5.05, 17.68], [-3.44, 4.25, 17.68], [-0.81, 6.98, 18.47], [-2.26, 4.65, 18.47], [-2.41, 5.88, 19.28], [-2.1, 3.43, 19.27], [-4.68, 3.44, 19.9], [0.19, 5.88, 19.87], [-3.4, 7.02, 20.65], [0.34, 4.66, 20.62], [-6.09, 4.28, 21.4], [1.5, 5.04, 21.44], [-2.49, 2.68, 22.15], [-2.04, 6.76, 22.18], [-2.2, 4.74, 22.72], [-3.68, 2.36, 23.0], [-3.53, 3.7, 23.81], [-0.86, 5.73, 23.72], [-8.28, 9.56, 49.09], [-6.93, 7.41, 49.4], [0.55, 5.05, 48.76], [-4.5, 7.76, 48.39], [-10.9, 9.39, 48.66], [-4.68, 3.4, 48.77], [-10.4, 7.15, 47.88], [0.62, 2.98, 47.73], [-11.84, 12.69, 47.38], [-0.77, 6.39, 47.31], [-4.33, 5.26, 47.25], [-7.98, 7.19, 47.22], [-5.05, 9.51, 46.53], [-10.94, 10.53, 46.5], [-2.29, 5.09, 45.92], [-8.68, 11.26, 45.81], [-1.17, 2.55, 45.71], [-5.85, 4.73, 45.38], [-14.77, 9.35, 45.3], [-7.21, 8.97, 45.06], [-12.15, 8.89, 44.43], [-5.56, 6.83, 44.26], [1.26, 3.56, 44.03], [-2.79, 6.91, 43.87], [-9.43, 8.45, 43.64], [-2.9, 2.37, 43.64], [-9.07, 6.11, 43.01], [-12.67, 11.0, 42.74], [-10.38, 11.77, 42.32], [1.06, 5.3, 42.26], [-2.64, 4.38, 42.26], [-6.68, 6.23, 42.19], [-3.48, 8.49, 41.76], [-9.44, 9.59, 41.49], [-0.63, 4.2, 40.87], [-7.17, 10.27, 40.86], [0.48, 1.62, 40.63], [-4.29, 3.8, 40.48], [-13.22, 8.4, 40.25], [-5.63, 8.0, 40.1], [-10.59, 7.88, 39.39], [-4.01, 5.86, 39.25], [-12.07, 11.9, 39.02], [-1.24, 5.94, 38.86], [-7.88, 7.49, 38.63], [-1.36, 1.41, 38.63], [-7.52, 5.14, 38.0], [-11.12, 10.04, 37.73], [-8.83, 10.8, 37.31], [2.61, 4.33, 37.25], [-1.09, 3.41, 37.25], [-5.14, 5.26, 37.18], [-1.94, 7.52, 36.75], [-7.89, 8.62, 36.48], [0.92, 3.23, 35.86], [-5.62, 9.3, 35.85], [-12.85, 9.96, 35.63], [-2.74, 2.83, 35.47], [-11.67, 7.43, 35.24], [-4.08, 7.04, 35.09], [-9.04, 6.91, 34.38], [-2.46, 4.9, 34.24], [-10.52, 10.93, 34.02], [0.31, 4.97, 33.86], [-6.34, 6.52, 33.63], [0.19, 0.44, 33.63], [-5.97, 4.18, 33.0], [-9.57, 9.07, 32.73], [-7.29, 9.84, 32.31], [-10.72, 12.67, 32.24], [0.45, 2.44, 32.24], [-3.59, 4.29, 32.17], [-0.39, 6.56, 31.75], [-6.35, 7.65, 31.47], [-12.41, 11.57, 30.86], [-4.07, 8.33, 30.84], [-11.3, 8.99, 30.62], [-1.19, 1.86, 30.46], [-10.16, 6.46, 30.23], [-2.54, 6.07, 30.13], [-7.57, 5.92, 29.28], [-0.92, 3.94, 29.26], [-8.98, 9.91, 29.03], [1.78, 4.01, 28.88], [-4.85, 5.6, 28.75], [-13.15, 8.77, 28.59], [-4.4, 3.24, 28.19], [-8.1, 8.09, 27.61], [-5.84, 9.03, 27.11], [-9.28, 11.59, 27.25], [-12.82, 10.85, 27.28], [-2.09, 3.42, 27.2], [0.98, 5.67, 26.74], [-4.82, 6.78, 26.61], [-10.9, 10.55, 25.81], [-2.5, 7.11, 26.14], [-10.13, 7.84, 25.79], [-14.66, 9.55, 26.32], [-8.32, 5.82, 25.26], [-4.9, 4.66, 24.94]], "relaxed_positions_A": [[-3.54, 5.69, 6.61], [-8.41, 8.25, 6.6], [-4.85, 4.65, 7.59], [-8.57, 6.98, 7.34], [-4.64, 6.7, 8.22], [-7.34, 7.26, 8.24], [-6.25, 5.03, 8.93], [-5.72, 8.93, 8.94], [-5.98, 6.98, 9.69], [-7.44, 4.65, 9.72], [-7.59, 5.88, 10.5], [-4.38, 8.08, 10.49], [-6.96, 8.08, 11.1], [-5.0, 5.88, 11.1], [-8.57, 6.98, 11.89], [-4.85, 4.65, 11.89], [-8.29, 8.9, 12.67], [-3.68, 5.05, 12.67], [-4.81, 7.38, 13.3], [-7.16, 6.58, 13.3], [-7.44, 4.65, 14.08], [-5.98, 6.98, 14.08], [-6.14, 8.21, 14.87], [-5.83, 5.75, 14.87], [-3.24, 5.75, 15.49], [-8.73, 8.21, 15.49], [-4.85, 4.65, 16.28], [-8.57, 6.98, 16.28], [-4.57, 6.58, 17.06], [-7.39, 7.38, 17.06], [-6.26, 5.05, 17.68], [-5.7, 8.9, 17.68], [-5.98, 6.98, 18.47], [-7.44, 4.65, 18.47], [-7.59, 5.87, 19.26], [-4.37, 8.07, 19.23], [-6.96, 8.06, 19.89], [-4.99, 5.89, 19.86], [-8.57, 6.95, 20.68], [-4.87, 4.67, 20.66], [-8.36, 8.91, 21.4], [-3.65, 5.09, 21.46], [-4.77, 7.34, 22.06], [-7.25, 6.62, 22.13], [-4.67, 9.26, 22.88], [-5.97, 6.89, 22.92], [-6.0, 8.06, 23.73], [-5.84, 5.59, 23.52], [-8.72, 5.69, 6.61], [-10.67, 12.91, 6.6], [-7.12, 9.3, 7.59], [-10.83, 11.63, 7.34], [-9.81, 6.7, 8.22], [-9.6, 11.91, 8.24], [-8.51, 9.68, 8.93], [-10.9, 8.93, 8.94], [-11.16, 6.98, 9.69], [-9.7, 9.3, 9.72], [-9.85, 10.53, 10.5], [-9.55, 8.08, 10.49], [-12.14, 8.08, 11.1], [-7.27, 10.53, 11.1], [-10.83, 11.63, 11.89], [-7.12, 9.3, 11.89], [-13.46, 8.9, 12.67], [-5.94, 9.7, 12.67], [-9.98, 7.38, 13.3], [-9.42, 11.23, 13.3], [-9.7, 9.3, 14.08], [-8.25, 11.63, 14.08], [-11.31, 8.21, 14.87], [-8.09, 10.4, 14.87], [-8.41, 5.75, 15.49], [-10.99, 12.86, 15.49], [-7.12, 9.3, 16.28], [-10.83, 11.63, 16.28], [-9.75, 6.58, 17.06], [-9.66, 12.03, 17.06], [-8.53, 9.7, 17.68], [-10.88, 8.9, 17.68], [-8.25, 11.63, 18.47], [-9.7, 9.3, 18.47], [-9.86, 10.52, 19.27], [-9.55, 8.06, 19.25], [-12.13, 8.07, 19.9], [-7.27, 10.52, 19.86], [-10.83, 11.62, 20.68], [-7.14, 9.29, 20.65], [-13.5, 8.91, 21.43], [-6.0, 9.68, 21.47], [-9.97, 7.3, 22.08], [-9.49, 11.31, 22.18], [-9.7, 9.29, 22.79], [-8.2, 11.54, 22.99], [-10.94, 8.07, 23.88], [-8.27, 10.23, 23.67], [-10.98, 10.35, 6.61], [-0.97, 3.6, 6.6], [-12.29, 9.3, 7.59], [-1.13, 2.32, 7.34], [-12.08, 11.35, 8.22], [0.1, 2.61, 8.24], [-13.69, 9.68, 8.93], [1.72, 4.28, 8.94], [1.46, 2.33, 9.69], [-0.0, 0.0, 9.72], [-0.15, 1.22, 10.5], [-11.81, 12.73, 10.49], [0.47, 3.43, 11.1], [-12.44, 10.53, 11.1], [-1.13, 2.33, 11.89], [-12.29, 9.3, 11.89], [-0.85, 4.25, 12.67], [-11.11, 9.7, 12.67], [-12.25, 12.03, 13.3], [0.28, 1.93, 13.3], [0.0, 0.0, 14.08], [1.45, 2.33, 14.08], [1.3, 3.56, 14.87], [-13.26, 10.4, 14.87], [-10.68, 10.4, 15.49], [-1.29, 3.56, 15.49], [-12.29, 9.3, 16.28], [-1.13, 2.33, 16.28], [-12.01, 11.23, 17.06], [0.04, 2.72, 17.06], [-13.7, 9.7, 17.68], [1.73, 4.25, 17.68], [1.45, 2.33, 18.47], [0.0, 0.0, 18.47], [-0.15, 1.23, 19.27], [-11.81, 12.72, 19.26], [0.49, 3.42, 19.88], [-12.44, 10.52, 19.88], [-1.13, 2.33, 20.66], [-12.3, 9.3, 20.66], [-0.86, 4.29, 21.4], [-11.14, 9.69, 21.49], [-12.21, 11.94, 22.11], [0.19, 2.02, 22.15], [2.89, 4.63, 22.79], [1.45, 2.32, 22.99], [1.54, 3.58, 23.73], [-13.5, 10.32, 23.7], [-1.28, 1.04, 6.61], [-3.23, 8.25, 6.6], [0.32, 4.65, 7.59], [-3.4, 6.98, 7.34], [-2.37, 2.05, 8.22], [-2.17, 7.26, 8.24], [-1.08, 5.03, 8.93], [-3.46, 4.28, 8.94], [-3.72, 2.33, 9.69], [-2.27, 4.65, 9.72], [-2.41, 5.88, 10.5], [-2.11, 3.43, 10.49], [-4.7, 3.43, 11.1], [0.17, 5.88, 11.1], [-3.4, 6.98, 11.89], [0.32, 4.65, 11.89], [-6.03, 4.25, 12.67], [1.5, 5.05, 12.67], [-2.54, 2.72, 13.3], [-1.98, 6.58, 13.3], [-2.26, 4.65, 14.08], [-0.81, 6.98, 14.08], [-3.88, 3.56, 14.87], [-0.65, 5.75, 14.87], [-0.98, 1.09, 15.49], [-3.55, 8.21, 15.49], [0.32, 4.65, 16.28], [-3.4, 6.98, 16.28], [-2.31, 1.93, 17.06], [-2.22, 7.38, 17.06], [-1.09, 5.05, 17.68], [-3.44, 4.25, 17.68], [-0.81, 6.98, 18.47], [-2.26, 4.65, 18.47], [-2.4, 5.88, 19.26], [-2.1, 3.42, 19.25], [-4.66, 3.43, 19.89], [0.19, 5.88, 19.87], [-3.4, 7.03, 20.66], [0.34, 4.66, 20.63], [-6.06, 4.28, 21.39], [1.5, 5.05, 21.44], [-2.48, 2.7, 22.13], [-2.03, 6.74, 22.18], [-2.19, 4.74, 22.75], [-3.67, 2.37, 22.99], [-3.54, 3.69, 23.8], [-0.81, 5.72, 23.68], [-8.4, 9.57, 48.96], [-7.05, 7.42, 49.27], [0.43, 5.06, 48.63], [-4.61, 7.77, 48.25], [-11.01, 9.4, 48.53], [-4.8, 3.41, 48.63], [-10.52, 7.16, 47.75], [0.5, 2.99, 47.6], [-11.96, 12.71, 47.25], [-0.88, 6.4, 47.17], [-4.45, 5.27, 47.11], [-8.09, 7.2, 47.09], [-5.16, 9.52, 46.4], [-11.06, 10.54, 46.37], [-2.41, 5.1, 45.79], [-8.79, 11.27, 45.67], [-1.28, 2.56, 45.57], [-5.96, 4.74, 45.24], [-14.88, 9.36, 45.17], [-7.33, 8.98, 44.93], [-12.27, 8.9, 44.3], [-5.67, 6.84, 44.12], [1.14, 3.58, 43.9], [-2.9, 6.92, 43.74], [-9.55, 8.47, 43.51], [-3.02, 2.39, 43.51], [-9.18, 6.12, 42.88], [-12.78, 11.02, 42.61], [-10.5, 11.78, 42.19], [0.95, 5.31, 42.12], [-2.76, 4.39, 42.12], [-6.8, 6.24, 42.05], [-3.6, 8.5, 41.63], [-9.56, 9.6, 41.36], [-0.75, 4.21, 40.74], [-7.28, 10.28, 40.72], [0.36, 1.64, 40.5], [-4.4, 3.81, 40.34], [-13.33, 8.41, 40.11], [-5.74, 8.02, 39.97], [-10.71, 7.89, 39.25], [-4.12, 5.88, 39.12], [-12.18, 11.91, 38.89], [-1.35, 5.95, 38.73], [-8.0, 7.5, 38.5], [-1.47, 1.42, 38.5], [-7.63, 5.16, 37.87], [-11.23, 10.05, 37.6], [-8.95, 10.82, 37.18], [2.49, 4.34, 37.12], [-1.21, 3.42, 37.12], [-5.25, 5.27, 37.04], [-2.05, 7.54, 36.62], [-8.01, 8.63, 36.35], [0.8, 3.25, 35.73], [-5.73, 9.31, 35.71], [-12.96, 9.97, 35.49], [-2.86, 2.84, 35.34], [-11.78, 7.44, 35.1], [-4.19, 7.05, 34.96], [-9.16, 6.92, 34.25], [-2.58, 4.91, 34.11], [-10.64, 10.94, 33.88], [0.19, 4.98, 33.72], [-6.45, 6.53, 33.49], [0.08, 0.45, 33.49], [-6.09, 4.19, 32.86], [-9.69, 9.08, 32.59], [-7.4, 9.85, 32.17], [-10.83, 12.68, 32.11], [0.34, 2.45, 32.11], [-3.7, 4.3, 32.04], [-0.5, 6.57, 31.61], [-6.46, 7.66, 31.34], [-12.52, 11.58, 30.72], [-4.19, 8.35, 30.71], [-11.42, 9.0, 30.48], [-1.31, 1.87, 30.33], [-10.27, 6.49, 30.11], [-2.67, 6.08, 29.96], [-7.66, 5.94, 29.22], [-1.06, 3.95, 29.1], [-9.11, 9.93, 28.94], [1.66, 4.06, 28.77], [-4.96, 5.54, 28.59], [-13.23, 8.77, 28.39], [-4.49, 3.19, 27.87], [-8.19, 8.12, 27.58], [-5.96, 9.09, 27.08], [-9.33, 11.57, 27.1], [-12.8, 10.86, 27.07], [-2.14, 3.39, 26.99], [0.94, 5.65, 26.5], [-5.03, 6.85, 26.54], [-10.9, 10.55, 25.58], [-2.77, 7.06, 25.84], [-10.12, 7.8, 25.74], [-14.65, 9.55, 26.19], [-8.22, 5.81, 25.22], [-4.92, 4.7, 24.95]], "largest_force_eV_per_A": 0.052}, "notes_on_the_results": {"warnings": ["The slab of MgAs₄ carries a field, by which its levels are put 0.18 eV lower at the interface than in its middle. The values are less sure for that.", "Alone, the slab of MgAs₄ has states deep in its gap, as a face that isn't fully reconstructed does. Its bare levels, the dipole and the work may therefore be far from a real surface's, and so may the line-up where the crystals hardly bond.", "The joined cell has rearranged, moving an atom of Mg in MgAs₄ by 1.4 Å, and another search could end elsewhere."]}, "run_times": ["structure search with the learned potential PET-MAD and D3 (292 atoms): 1,163 s on 16 vCPUs (AMD EPYC).", "r²SCAN+rVV10 potentials and edges of a bulk crystal in our DFT code, 2 runs (12 to 20 atoms): 7 to 9 s each on 16 vCPUs (AMD EPYC).", "HSE06 band edges of a bulk crystal in our DFT code, 2 runs (12 to 20 atoms): 8 to 27 s each on 16 vCPUs (AMD EPYC).", "r²SCAN+rVV10 relaxation of a slab in our DFT code, 7 runs (100 to 292 atoms): 279 to 3,342 s each on 16 vCPUs (AMD EPYC, Intel Xeon).", "r²SCAN+rVV10 single point of a slab in our DFT code, 7 runs (100 to 292 atoms): 99 to 859 s each on 16 vCPUs (AMD EPYC, Intel Xeon)."]}